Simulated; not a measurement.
{"formula": "LaPd2Au3", "space_group": "Imm2", "property": "plasma frequency and Fermi velocity", "method": {"name": "r²SCAN", "program": "The DFT code and BoltzTraP2 26.3.1", "known_error": "In our tests on 28 metals, its plasma frequencies missed the measured ones by 13% in the median and were mostly too high, most of all in the magnets Fe and FeSn, at 1.7 and 2.6 times the measured."}, "notes": ["BoltzTraP2 interpolated the bands from 729 irreducible k-points. The sums over the Fermi surface are at 300 K, without spin–orbit coupling. The plasma frequency is Drude's, unscreened. All electrons are taken to have one mean free path λ, which isn't calculated. Correlations that make electrons heavier are left out."], "values": {"plasma_frequency_eV": 2.78, "rms_fermi_velocity_1e5_m_per_s": 5.82, "resistivity_times_mean_free_path_1e-16_ohm_m2": 39.1, "lowest_plasma_frequency_eV": 2.39, "highest_plasma_frequency_eV": 3.16, "resistivity_times_mean_free_path_along_best_axis_1e-16_ohm_m2": 31.7, "resistivity_times_mean_free_path_along_worst_axis_1e-16_ohm_m2": 50.1}, "structure": {"cell": {"a": 5.442, "b": 5.542, "c": 7.691}, "sites": [["La", "2a", 0, 0, 0], ["Pd", "4d", 0, 0.2493, 0.3712], ["Au", "2b", 0, 0.5, 0.7461], ["Au", "4c", 0.2491, 0, 0.6196]], "relaxed_in": "r²SCAN", "starting_structure": "a guess, made by putting other elements into another crystal's structure, and relaxing or resizing it with learned potentials"}, "ground_state": {"method": "r²SCAN", "program": "dft", "energy_above_hull_meV_per_atom": 0, "magnetic_order": "none"}, "notes_on_the_results": {"notes": ["The plasma frequency is 3.16 eV along a, 2.73 along c and 2.39 along b, with a root mean square of 2.78. On their own k-mesh, these sums have 0.17 states per eV and atom at the Fermi level.", "The resistivity times λ is 31.7 × 10⁻¹⁶ Ω m² along a, 39.5 along c and 50.1 along b, with a harmonic mean of 39.1."]}, "run_times": {"this_property": ["r²SCAN single point with band energies, 2 runs (6 atoms, 7×7×7 k-mesh): 28 s (bands at 110 k-points) and 45 s (bands at 280 k-points) on 4 vCPUs (AMD EPYC).", "r²SCAN single point with band energies, 3 runs (6 atoms, 7×7×7 k-mesh): from 15 s (bands at 320 k-points) to 21 s (bands at 729 k-points) on 16 vCPUs (AMD EPYC), summing to 51 s.", "BoltzTraP2, band interpolation and Boltzmann transport, 3 runs (6 atoms, 5 bands): from 5 s (280 irreducible k-points) to 10 s (729 irreducible k-points) on 4 vCPUs (AMD EPYC), summing to 21 s.", "Together these used 20 vCPU-minutes."]}}